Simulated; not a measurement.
{"material": "P6/mmm ThNi₂(10-11) on P6₃mc GaN(10-10)", "family": "metals on semiconductors and insulators", "design": {"substrate": "GaN", "film": "ThNi2", "fit": 1}, "method": "One abrupt interface between two stoichiometric slabs in vacuum, at 0 K, with the film strained to the substrate. Indices are on the axes of each space group's standard setting. Each crystal was relaxed beforehand in r²SCAN+rVV10 in VASP. The learned potential PET-MAD ranked its faces and endings, and with D3 chose the arrangement, and but for magnetic metals and some other magnets set the film's thinning and inner displacements and each slab's far face, which DFT holds as they are. r²SCAN+rVV10 in our DFT code (PAW, 480 eV, dipole correction) relaxed up to 6 Å on each side of the interface, and the same atoms of each slab alone, for up to three pairs of endings. The values are those of the pair with the highest work of separation less the cost of its two cuts, which is the potential's less what the bare slabs gain in DFT. Band edges are those of the unstrained bulk crystals in HSE06, plus any spin–orbit shift from r²SCAN in VASP, lined up by the atoms' potentials in each slab's middle, and followed to the interface along any field there.", "check_against_measurements": {"summary": "The barriers were compared with published measurements on 249 pairs, whatever face was measured and with a pair's two barriers related by its measured gap, and were 0.45 eV off for electrons and 0.53 for holes (root mean square), with the largest misses on wide gaps. Their differences between two substrates under one metal beat predicting none, though for electrons only narrowly without the gaps of over 5 eV, but those between two metals on one substrate didn't: they were 0.44 eV off against 0.38, though 70% of those measured at 0.2 eV or more had the right sign. The works were compared with those of 62 pairs, mostly from liquid drops on ceramics or glass and then raised by 28% (the median by which the solid metals' calculated surface energies exceed their liquids' measured surface tensions), and were 0.76 J/m² too high on average, most of all on nitrides, SiC and diamond, and their differences were worse than predicting none (1.04 against 0.54 J/m²). The dipole is unchecked. Where two metals' barriers were calculated to differ by 0.65 eV or more, the measured difference was typically a third of that, so a ranking of metals is the calculation's, and may not hold in real contacts. The 25 electron barriers that were calculated at 0.6 eV or less, with 1.5 eV or more for holes, were 0.5 eV too low on average. About a fifth of the library was added after this comparison: most of its magnets, ordered alloys and semimetals, every crystal of over 24 atoms, and those with Pr, Nd or a noble gas. Eleven electron barriers with those metals, seven of them Cr's, were then 0.77 eV off, or 0.43 without Cr on BN, which was 2.2 eV too low. Three more were stopped unfinished.", "properties": {"electron barrier": {"bar": "missed, with an error in a change of substrate of 0.63 eV, against a bar of 0.40 and 1.31 for predicting no change", "least_change_taken_as_resolved": "0.65 eV"}, "hole barrier": {"bar": "missed, with an error in a change of substrate of 0.80 eV, against a bar of 0.40 and 1.71 for predicting no change", "least_change_taken_as_resolved": "0.8 eV"}}, "failed": {"a barrier's change between two metals on one substrate": "an error of 0.44 eV, against a bar of 0.40 and 0.38 for predicting no change", "work of separation": "an error in a change of 1.04 J/m², against a bar of 0.45 and 0.54 for predicting no change"}}, "known_limit": "Against measurements of liquid metals on crystals with a gap, this method's works of separation did worse than predicting no change. They are those of ideal, clean faces, and can be many times the measured ones, above all on diamond, SiC and nitrides.", "warnings": ["Nothing tests how far the two crystals would react in time, or whether this interface could be grown. Other faces, endings or oxygen contents can give very different values."], "substrate": {"formula": "GaN", "space_group": "P6_3mc", "lattice_lengths_A": [3.182, 3.182, 5.183], "face": "(10-10)", "cells_in_the_ending": 1, "outer_planes_before_relaxing": "GaN, GaN at 0.9 Å, GaN at 2.8 Å", "on_the_relaxed_bare_face": "each element's outermost atom lies at a depth of 0.0 Å for N and 0.2 Å for Ga", "hse06_gap_eV": 3.2, "r2scan_rvv10_gap_without_spin_orbit_coupling_eV": 2.32, "spin_orbit_coupling_included": true, "bare_ionisation_energy_eV": 6.54, "bare_electron_affinity_eV": 3.34}, "film": {"formula": "ThNi2", "space_group": "P6/mmm", "lattice_lengths_A": [4.066, 4.066, 3.759], "face": "(10-11)", "cells_in_the_ending": 1, "outer_planes_before_relaxing": "Ni, Th at 0.4 Å, Ni at 0.9 Å, Ni at 2.6 Å", "on_the_relaxed_bare_face": "each element's outermost atom lies at a depth of 0.0 Å for Ni and 0.2 Å for Th", "note": "The lattice lengths are the unstrained crystal's, and the bare levels the strained film's.", "bare_work_function_eV": 3.49}, "fit": "3 cells of ThNi₂(10-11) on 4 of GaN(10-10), with [01-1-1] along [2-42-3], in 66.0 Å² and 157 atoms; the film is strained by +4.4% and +0.6% in the plane and −4.1% along its normal", "values": {"electron_barrier_eV": 1.07, "hole_barrier_eV": 2.13, "work_of_separation_J_per_m2": 2.99, "shortest_distance_across_A": 2.3, "interface_dipole_eV": -0.93}, "standard_errors": {}, "definitions": {"electron_barrier_eV": "The substrate's conduction edge less the Fermi level.", "hole_barrier_eV": "The Fermi level less the substrate's valence edge.", "work_of_separation_J_per_m2": "The energy to part the interface into two relaxed slabs, with the film still strained.", "shortest_distance_across_A": "The shortest distance between an atom of the substrate and one of the film.", "interface_dipole_eV": "How far joining raises the film's levels against the substrate's, from where a common vacuum level puts them."}, "search": ["the learned potential PET-MAD, with D3's dispersion, relaxed 32 placings, and has a work of separation of 2.96 J/m² for this one", "GaN ends, before relaxing and in one cell of its face, in GaN, GaN at 0.9 Å, GaN at 2.8 Å", "ThNi₂ ends, before relaxing and in one cell of its face, in Ni, Th at 0.4 Å, Ni at 0.9 Å, Ni at 2.6 Å"], "other_endings": [], "bonding": "shortest distance across 2.30 Å (Th–N, the film's atom first); contacts within 1.17 times their covalent radii and 0.7 Å of both atoms' shortest: Th–N 6.1 per nm² at 2.30–2.47 Å, Ni–Ga 12.1 per nm² at 2.39–2.81 Å, Th–Ga 1.5 per nm² at 3.01 Å", "structure": {"cell_A": [[6.365, 5.183, 0.0], [-6.365, 5.183, 0.0], [0.0, 0.0, 43.2]], "symbols": "Ga N Ga N Ga N Ga N Ga N Ga N Ga N Ga N Ga N Ga N Ga N Ga N Ga N Ga N Ga N Ga N Ga N Ga N Ga N Ga N Ga N Ga N Ga N Ga N Ga N Ga N Ga N Ga N Ga N Ga N Ga N Ga N Ga N Ga N Ga N Ga N Ga N Ga N Ga N Ga N Ga N Ga N Ga N Ga N Ga N Ga N Ga N Ga N Ga N Ga N Ga N Ga N Ga N Ga N Ga N Ga N Ni Th Ni Ni Th Ni Ni Th Ni Ni Th Ni Ni Th Ni Ni Th Ni Ni Th Ni Ni Th Ni Ni Th Ni Ni Th Ni Ni Th Ni Ni Th Ni Ni Th Ni Ni Th Ni Ni Th Ni", "substrate_atoms": 112, "positions_from_the_learned_potential_A": [[-0.0, 10.2, 7.08], [0.0, 8.41, 6.82], [-1.59, 7.79, 7.62], [-1.59, 5.84, 7.7], [4.77, 5.16, 9.6], [-1.59, 8.41, 9.54], [3.18, 2.61, 10.45], [-3.18, 5.83, 10.46], [-0.0, 10.37, 12.3], [-0.0, 8.41, 12.3], [-1.59, 7.77, 13.22], [-1.59, 5.82, 13.22], [4.77, 5.18, 15.06], [-1.59, 8.41, 15.06], [-3.18, 7.77, 15.97], [-3.18, 5.82, 15.97], [-0.0, 10.37, 17.81], [-0.0, 8.41, 17.81], [-1.59, 7.77, 18.73], [-1.59, 5.82, 18.73], [4.78, 5.18, 20.57], [-1.59, 8.42, 20.57], [3.18, 2.62, 21.49], [-3.18, 5.85, 21.42], [-6.3, 5.19, 23.31], [0.01, 8.42, 23.34], [-1.57, 7.8, 24.34], [-1.65, 5.8, 24.29], [3.18, 5.01, 7.08], [3.18, 3.22, 6.82], [1.59, 2.61, 7.62], [-4.77, 5.84, 7.7], [1.59, 5.16, 9.6], [1.59, 3.22, 9.54], [0.0, 2.61, 10.45], [-0.0, 0.65, 10.46], [3.18, 5.18, 12.3], [3.18, 3.23, 12.3], [1.59, 2.59, 13.22], [-4.77, 5.82, 13.22], [1.59, 5.18, 15.06], [1.59, 3.23, 15.06], [0.0, 2.59, 15.97], [0.0, 0.64, 15.97], [3.18, 5.18, 17.81], [3.18, 3.23, 17.81], [1.59, 2.59, 18.73], [-4.77, 5.82, 18.73], [1.59, 5.18, 20.56], [1.59, 3.24, 20.57], [0.01, 2.59, 21.49], [0.02, 0.64, 21.48], [3.18, 5.17, 23.33], [3.18, 3.23, 23.34], [1.58, 2.62, 24.36], [-4.72, 5.79, 24.31], [-3.18, 5.01, 7.08], [-3.18, 3.22, 6.82], [1.59, 7.79, 7.62], [1.59, 5.84, 7.7], [-4.77, 5.16, 9.6], [1.59, 8.41, 9.54], [0.0, 7.79, 10.45], [-0.0, 5.83, 10.46], [-3.18, 5.18, 12.3], [-3.18, 3.23, 12.3], [1.59, 7.77, 13.22], [1.59, 5.82, 13.22], [-4.77, 5.18, 15.06], [1.59, 8.41, 15.06], [0.0, 7.77, 15.97], [0.0, 5.82, 15.97], [-3.18, 5.18, 17.81], [-3.18, 3.23, 17.81], [1.59, 7.77, 18.73], [1.59, 5.82, 18.73], [-4.78, 5.18, 20.54], [1.58, 8.41, 20.57], [-0.01, 7.77, 21.49], [-0.01, 5.82, 21.49], [-3.19, 5.2, 23.19], [-3.18, 3.25, 23.26], [1.64, 7.82, 24.25], [1.56, 5.84, 24.2], [-0.0, 5.01, 7.08], [0.0, 3.22, 6.82], [-1.59, 2.61, 7.62], [4.77, 5.84, 7.7], [-1.59, 5.16, 9.6], [-1.59, 3.22, 9.54], [-3.18, 2.61, 10.45], [3.18, 5.83, 10.46], [-0.0, 5.18, 12.3], [-0.0, 3.23, 12.3], [-1.59, 2.59, 13.22], [4.77, 5.82, 13.22], [-1.59, 5.18, 15.06], [-1.59, 3.23, 15.06], [3.18, 7.77, 15.97], [3.18, 5.82, 15.97], [-0.0, 5.18, 17.81], [-0.0, 3.23, 17.81], [-1.59, 2.59, 18.73], [4.77, 5.82, 18.73], [-1.58, 5.18, 20.54], [-1.58, 3.23, 20.57], [3.18, 7.75, 21.44], [3.18, 5.81, 21.49], [-0.05, 5.19, 23.32], [0.0, 3.24, 23.34], [-1.64, 2.64, 24.25], [4.81, 5.84, 24.2], [-0.99, 8.56, 36.38], [-3.12, 6.47, 36.14], [3.25, 4.23, 35.92], [-0.99, 5.88, 34.26], [-1.0, 8.85, 33.75], [-3.11, 6.59, 33.41], [3.24, 3.04, 31.73], [-1.0, 6.01, 31.34], [-1.0, 8.99, 30.95], [5.32, 5.45, 29.3], [3.24, 3.17, 28.89], [-1.0, 6.12, 28.47], [-1.07, 7.77, 26.85], [1.14, 5.53, 26.44], [3.22, 3.38, 26.22], [-3.12, 3.38, 36.38], [1.12, 6.47, 36.14], [1.13, 9.42, 35.92], [3.25, 5.88, 34.26], [-3.13, 3.67, 33.75], [1.13, 6.59, 33.41], [1.12, 8.22, 31.73], [3.24, 6.01, 31.34], [-3.13, 3.81, 30.95], [-3.12, 5.45, 29.25], [1.17, 8.33, 28.96], [3.24, 6.21, 28.37], [-3.12, 2.68, 26.62], [5.34, 5.53, 26.41], [1.03, 8.63, 26.42], [1.13, 3.38, 36.38], [-1.0, 1.28, 36.14], [-0.99, 4.23, 35.92], [-5.24, 5.88, 34.26], [1.12, 3.67, 33.75], [-0.99, 1.41, 33.41], [-1.0, 3.04, 31.73], [-5.25, 6.01, 31.34], [1.12, 3.81, 30.95], [1.15, 5.46, 29.31], [-1.08, 3.16, 28.95], [1.11, 0.92, 28.49], [1.17, 2.57, 26.88], [-3.15, 5.54, 26.19], [-0.91, 3.44, 26.4]], "relaxed_positions_A": [[-0.0, 10.2, 7.08], [0.0, 8.41, 6.82], [-1.59, 7.79, 7.62], [-1.59, 5.84, 7.7], [4.77, 5.16, 9.6], [-1.59, 8.41, 9.54], [3.18, 2.61, 10.45], [-3.18, 5.83, 10.46], [0.0, 10.37, 12.3], [0.0, 8.41, 12.3], [-1.59, 7.77, 13.22], [-1.59, 5.82, 13.22], [4.77, 5.18, 15.06], [-1.59, 8.41, 15.06], [-3.18, 7.77, 15.97], [-3.18, 5.82, 15.97], [0.0, 10.37, 17.81], [0.0, 8.41, 17.81], [-1.59, 7.77, 18.73], [-1.59, 5.82, 18.73], [4.78, 5.18, 20.57], [-1.59, 8.42, 20.57], [3.18, 2.61, 21.49], [-3.18, 5.85, 21.41], [-6.31, 5.19, 23.31], [0.01, 8.42, 23.35], [-1.57, 7.8, 24.36], [-1.65, 5.8, 24.26], [3.18, 5.01, 7.08], [3.18, 3.22, 6.82], [1.59, 2.61, 7.62], [-4.77, 5.84, 7.7], [1.59, 5.16, 9.6], [1.59, 3.22, 9.54], [0.0, 2.61, 10.45], [-0.0, 0.65, 10.46], [3.18, 5.18, 12.3], [3.18, 3.23, 12.3], [1.59, 2.59, 13.22], [-4.77, 5.82, 13.22], [1.59, 5.18, 15.06], [1.59, 3.23, 15.06], [0.0, 2.59, 15.97], [0.0, 0.64, 15.97], [3.18, 5.18, 17.81], [3.18, 3.23, 17.81], [1.59, 2.59, 18.73], [-4.77, 5.82, 18.73], [1.59, 5.18, 20.57], [1.59, 3.23, 20.57], [0.01, 2.59, 21.5], [0.01, 0.64, 21.48], [3.19, 5.18, 23.34], [3.18, 3.24, 23.34], [1.58, 2.61, 24.37], [-4.71, 5.8, 24.28], [-3.18, 5.01, 7.08], [-3.18, 3.22, 6.82], [1.59, 7.79, 7.62], [1.59, 5.84, 7.7], [-4.77, 5.16, 9.6], [1.59, 8.41, 9.54], [0.0, 7.79, 10.45], [-0.0, 5.83, 10.46], [-3.18, 5.18, 12.3], [-3.18, 3.23, 12.3], [1.59, 7.77, 13.22], [1.59, 5.82, 13.22], [-4.77, 5.18, 15.06], [1.59, 8.41, 15.06], [0.0, 7.77, 15.97], [0.0, 5.82, 15.97], [-3.18, 5.18, 17.81], [-3.18, 3.23, 17.81], [1.59, 7.77, 18.73], [1.59, 5.82, 18.73], [-4.78, 5.18, 20.54], [1.58, 8.41, 20.57], [-0.0, 7.77, 21.5], [-0.01, 5.82, 21.49], [-3.18, 5.2, 23.18], [-3.18, 3.25, 23.26], [1.64, 7.82, 24.27], [1.57, 5.84, 24.21], [-0.0, 5.01, 7.08], [0.0, 3.22, 6.82], [-1.59, 2.61, 7.62], [4.77, 5.84, 7.7], [-1.59, 5.16, 9.6], [-1.59, 3.22, 9.54], [-3.18, 2.61, 10.45], [3.18, 5.83, 10.46], [0.0, 5.18, 12.3], [0.0, 3.23, 12.3], [-1.59, 2.59, 13.22], [4.77, 5.82, 13.22], [-1.59, 5.18, 15.06], [-1.59, 3.23, 15.06], [3.18, 7.77, 15.97], [3.18, 5.82, 15.97], [0.0, 5.18, 17.81], [0.0, 3.23, 17.81], [-1.59, 2.59, 18.73], [4.77, 5.82, 18.73], [-1.58, 5.18, 20.55], [-1.58, 3.23, 20.57], [3.18, 7.75, 21.45], [3.18, 5.81, 21.49], [-0.05, 5.19, 23.32], [0.0, 3.23, 23.35], [-1.64, 2.64, 24.28], [4.81, 5.84, 24.21], [-1.0, 8.61, 36.41], [-3.13, 6.51, 36.17], [3.24, 4.28, 35.95], [-1.0, 5.92, 34.29], [-1.01, 8.9, 33.78], [-3.12, 6.64, 33.44], [3.23, 3.08, 31.76], [-1.01, 6.06, 31.37], [-1.01, 9.03, 30.98], [5.3, 5.46, 29.31], [3.23, 3.17, 28.88], [-1.01, 6.12, 28.51], [-1.11, 7.78, 26.88], [1.14, 5.52, 26.45], [3.21, 3.4, 26.18], [-3.12, 3.42, 36.41], [1.12, 6.51, 36.17], [1.12, 9.46, 35.95], [3.24, 5.92, 34.29], [-3.13, 3.71, 33.78], [1.12, 6.64, 33.44], [1.11, 8.26, 31.76], [3.23, 6.06, 31.37], [-3.13, 3.85, 30.98], [-3.13, 5.47, 29.25], [1.15, 8.36, 28.98], [3.23, 6.22, 28.42], [-3.13, 2.68, 26.59], [5.31, 5.52, 26.43], [1.01, 8.61, 26.44], [1.12, 3.42, 36.41], [-1.01, 1.33, 36.17], [-1.0, 4.28, 35.95], [-5.24, 5.92, 34.29], [1.11, 3.71, 33.78], [-1.0, 1.45, 33.44], [-1.01, 3.08, 31.76], [-5.25, 6.06, 31.37], [1.11, 3.85, 30.98], [1.15, 5.46, 29.31], [-1.07, 3.18, 28.97], [1.1, 0.92, 28.53], [1.18, 2.58, 26.9], [-3.15, 5.49, 26.17], [-0.91, 3.43, 26.42]], "largest_force_eV_per_A": 0.059}, "run_times": ["structure search with the learned potential PET-MAD and D3 (157 atoms): 244 s on 16 vCPUs (Intel Xeon).", "r²SCAN+rVV10 potentials and edges of a bulk crystal in our DFT code (4 atoms): 6 s on 16 vCPUs (Intel Xeon).", "HSE06 band edges of a bulk crystal in our DFT code (4 atoms): 9 s on 16 vCPUs (Intel Xeon).", "r²SCAN+rVV10 relaxation of a slab in our DFT code, 3 runs (45 to 157 atoms): 73 to 424 s each on 16 vCPUs (Intel Xeon).", "r²SCAN+rVV10 single point of a slab in our DFT code, 3 runs (45 to 157 atoms): 63 to 495 s each on 16 vCPUs (AMD EPYC, Intel Xeon)."]}